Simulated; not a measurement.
{"film": "amorphous In–Ga–Zn oxide (In:Ga:Zn = 2:1:1)", "defect": "an oxygen vacancy", "series": "Oxygen vacancies in amorphous In–Ga–Zn oxide (In:Ga:Zn = 2:1:1), from site to site", "method": "Plane-wave PAW DFT in our DFT code, at the one k-point (¼, ¼, ¼) and at the film's own fixed lattice. r²SCAN found the structures, with the middle of a smooth cutoff at 330 eV in the searches and then at 540 eV. HSE06, DD-PBE0 and HISS are single points at those structures, at 510 eV. DD-PBE0 has 1/ε∞ = 0.267 of exact exchange, by the film's calculated ε∞, and HISS is a double range-separated hybrid. An even number of electrons was relaxed without spin, and then tested for a lower magnetic state in r²SCAN, but in the hybrids only at saddles with a narrow gap. \"HSE06, relaxed\" is no single point, but has each structure converged again in HSE06. At each charge DFT relaxed starting structures about the site, and for a full shell that stayed there a learned potential proposed more. The lowest form at the site was taken, which needn't be the lowest in the cell. Where hops were searched, it then settled, step by step, into any lower minimum that it reaches with its electrons kept, either over less than 0.2 eV or, if that minimum is no hop away, by a way no higher than its lowest hop. Values are for the settled form unless they say otherwise. A vacancy lies at that O site of the perfect film which is left over when all O are matched to those by the least movement, so it can move while trapped electrons stay on some of the same metals. An ionised one often settles at another site, and its main level then includes that move. Annealing, which wasn't done, would let an ionised one find lower sites and the glass close up further about it, and so raise its levels. A hop moves an O or H by over 1.5 Å to another site, or changes what an H is bonded to. It keeps any trapped electrons at every minimum and saddle on its way, and in r²SCAN has a barrier back of at least 0.15 eV. Its barrier is r²SCAN's highest saddle over the start, with no zero-point energy or correction for images. Where it has several, those within 0.1 eV of that one were tested too, and some lower ones, as where its prefactor is large. Its rate adds the waiting time over any of them that lengthens the wait by a quarter or more in some method. An untested one may still be the slowest. A rate is along that one way, and counts no time in any minimum but the start. A hop's end may fall further. A single hop may be undone, so these aren't the activation energies of diffusion. Climbing-image nudged elastic bands (NEBs) ran towards the likeliest neighbouring minima. A saddle was sought at each hump, and any that converged was relaxed down both sides, until saddles, or NEBs with no hump, joined the two ends, or a few rounds had run. The lowest hops found are given, with each sort of end in turn. Rates are from harmonic transition-state theory with quantum modes and no thermal expansion, times Skodje and Truhlar's tunnelling factor for a parabolic barrier. A prefactor is one saddle's rate divided by exp(−barrier/kT), so it includes the zero-point energy, which the barrier leaves out. Every method's rate has r²SCAN's prefactor, in which any other mode within 15 cm⁻¹ of zero counts as 15. The modes are the whole cell's, at the lower cutoff. Structures and charges are r²SCAN's. In, Ga and Zn count as bonded to O within 2.65, 2.35 and 2.5 Å, and to H within 2.45, 2.2 and 2.25. A bond to O is broken or made if it passes that by 0.15 Å on both sides. Coordinates are in Å from the O, the vacant site, the H or the middle of two H.", "film's_making": "The film is modelled by 8 cubic, periodic and stoichiometric cells of 171 atoms, with no surface and no hydrogen of their own. A learned potential cooled each from a melt, at 10 K/ps from 1,900 to 700 K, at no pressure. r²SCAN relaxed the cells to zero pressure, though a cube keeps a shear stress of about 1 GPa, and aged them: it put a vacancy (neutral, and +2) or a proton at each O, or a hydride beside each metal atom, relaxed, undid that and relaxed again, and kept any form that was over 0.04 eV lower with no O–O or metal–metal bond. A wider search can still find lower ones. A sputtered or ALD film isn't made so, and its structure may differ.", "known_errors": "At 34 sites r²SCAN's search was repeated with twice the effort and another seed. Of their 50 lowest barriers, 37 stayed within 0.05 eV. The rest moved by a median of 24%, and three several-fold, mostly as the defect began in another form. At the full cutoff and with opposite finite differences, 12 hops' r²SCAN prefactors moved by 0.08 of a decade (root mean square; 20%), but the harmonic approximation itself wasn't tested. Converged again in cells eight times as large, in r²SCAN at the lower cutoff, 61 barriers moved by 0.10 eV (root mean square; 12% of their mean), and most where the defect rearranges the film widely. Nine more had saddles whose filled level lay over r²SCAN's conduction edge or within 0.3 eV of it, and at least four of those ionised. Even with their electrons kept at the defect, the nine fell by 25% on average (17% in HSE06 at those structures), and two by over 75%. At the same structures, 31 r²SCAN barriers differed in VASP by 0.05 eV (root mean square; 6%). Against the RPA at the same structures, 36 barriers of defects with H were on average 12% lower in r²SCAN, and 7 to 8% in HSE06 and DD-PBE0, while HISS's scattered by 12%. For 24 of bare vacancies, the root mean square difference was 5% in HSE06 and DD-PBE0, 10% in r²SCAN and 14% in HISS. ", "lab_check": "We found no measured barrier or rate that is known to be this defect's, so these values are unchecked. Models of films' anneals and transistors' drift that were built on like calculations have missed their tests against measurements.", "cell": {"atoms": "In36 Ga18 Zn18 O99", "side_Å": 12.94, "film's_density_g/cm³": 6.1}, "site": "cell 8, site 126 (InGa2), an O that was chosen at random, apart from its cell's others", "charges": [{"charge": "+2", "start": {"vacant_O_site_in_the_perfect_film,_which_isn't_the_chosen_one": {"its_metals_(and_how_many_O_each_has)": "Zn at 1.96 Å (4 O), Ga at 1.98 Å (5 O), In at 2.00 Å (5 O), Ga at 2.16 Å (5 O)", "Bader_charge_e": -1.3, "electron's_potential_energy_over_the_mean_at_O_eV": -0.29}}, "search": "19 relaxations at neighbouring places, 34 NEBs and 33 saddles", "hops": [{"hop": "the vacancy moves", "saddles_on_the_way": 2, "at_the_highest": "a rearrangement on the way", "film's_change": {"furthest_move": "O by 1.55 Å", "move_over_0.5_Å": "5 O and 1 Zn", "bonds_broken": "4 In–O, 3 Ga–O and 2 Zn–O", "bonds_made": "4 In–O, 2 Ga–O and 2 Zn–O"}, "saddle": {"its_unstable_mode_moves_most": "Ga", "moving_O's_metals": "Ga at 2.10 Å (5 O), In at 2.11 Å (6 O), In at 2.19 Å (6 O)", "atoms_within_3.5_Å_of_the_moving_O_xyz": "O 0.00 0.00 0.00; Ga 1.59 0.99 -0.95; In -0.01 -2.09 0.30; In -1.77 1.08 -0.71; Ga 0.03 -0.01 2.46; O 0.15 2.10 -1.42; O 1.39 -1.17 1.90; O -1.74 -0.35 2.48; O -1.84 0.03 -2.56; O 2.89 1.29 0.36; O 2.63 -0.51 -1.77; O -0.78 -2.80 -1.56; In -0.55 -1.42 -3.14", "imaginary_wavenumber_cm⁻¹": 126}, "end": {"metals_about_the_emptied_site": "In3Ga"}, "end_over_the_start_eV": {"r²SCAN": 0.55, "HSE06": 0.44, "DD-PBE0": 0.42, "HISS": 0.32, "HSE06, relaxed": 0.44}, "barrier_eV": {"r²SCAN": 0.76, "HSE06": 0.72, "DD-PBE0": 0.72, "HISS": 0.74, "HSE06, relaxed": 0.73}, "barrier's_range_across_methods": {"eV": 0.04, "percent_of_their_mean": 5}, "zero-point_change_eV": 0.0, "rates": {"100 °C": {"prefactor_THz": 1.2, "log10_of_the_rate_per_second": {"r²SCAN": 1.8, "HSE06": 2.3, "DD-PBE0": 2.3, "HISS": 2.1, "HSE06, relaxed": 2.2}, "range_in_decades": 0.5}, "250 °C": {"prefactor_THz": 1.2, "log10_of_the_rate_per_second": {"r²SCAN": 4.7, "HSE06": 5.1, "DD-PBE0": 5.1, "HISS": 4.9, "HSE06, relaxed": 5.0}, "range_in_decades": 0.4}, "400 °C": {"prefactor_THz": 1.1, "log10_of_the_rate_per_second": {"r²SCAN": 6.4, "HSE06": 6.6, "DD-PBE0": 6.6, "HISS": 6.5, "HSE06, relaxed": 6.6}, "range_in_decades": 0.3}}}, {"hop": "the vacancy moves", "saddles_on_the_way": 1, "at_the_highest": "a rearrangement on the way", "film's_change": {"furthest_move": "O by 2.51 Å", "move_over_0.5_Å": "3 O", "bonds_broken": "2 Zn–O", "bonds_made": "1 In–O, 1 Ga–O and 2 Zn–O"}, "saddle": {"its_unstable_mode_moves_most": "O", "moving_O's_metals": "Zn at 1.91 Å (3 O), Ga at 2.10 Å (5 O), Ga at 2.12 Å (5 O), Zn at 2.39 Å (4 O), In at 2.48 Å (6 O)", "atoms_within_3.5_Å_of_the_moving_O_xyz": "O 0.00 0.00 0.00; Zn -1.75 -0.47 -0.63; Ga 0.52 -2.00 0.39; Ga 1.78 0.91 0.71; Zn -0.61 0.72 2.19; In 0.53 1.07 -2.17; O 2.02 -0.95 1.17; O -1.10 -2.26 -0.54; O 0.45 2.17 1.31; O 2.31 1.53 -0.99; Ga -0.78 3.01 0.21; O -0.84 2.60 -1.58", "imaginary_wavenumber_cm⁻¹": 146}, "end": {"metals_about_the_emptied_site": "GaZn3"}, "end_over_the_start_eV": {"r²SCAN": 0.62, "HSE06": 0.65, "DD-PBE0": 0.67, "HISS": 0.79, "HSE06, relaxed": 0.65}, "barrier_eV": {"r²SCAN": 0.84, "HSE06": 0.89, "DD-PBE0": 0.91, "HISS": 1.05, "HSE06, relaxed": 0.89}, "barrier's_range_across_methods": {"eV": 0.21, "percent_of_their_mean": 23}, "zero-point_change_eV": -0.03, "rates": {"100 °C": {"prefactor_THz": 6.0, "log10_of_the_rate_per_second": {"r²SCAN": 1.5, "HSE06": 0.8, "DD-PBE0": 0.5, "HISS": -1.3, "HSE06, relaxed": 0.7}, "range_in_decades": 2.8}, "250 °C": {"prefactor_THz": 5.4, "log10_of_the_rate_per_second": {"r²SCAN": 4.7, "HSE06": 4.2, "DD-PBE0": 4.0, "HISS": 2.7, "HSE06, relaxed": 4.1}, "range_in_decades": 2.0}, "400 °C": {"prefactor_THz": 5.2, "log10_of_the_rate_per_second": {"r²SCAN": 6.4, "HSE06": 6.1, "DD-PBE0": 5.9, "HISS": 4.9, "HSE06, relaxed": 6.0}, "range_in_decades": 1.6}}}, {"hop": "the vacancy moves", "saddles_on_the_way": 2, "film's_change": {"furthest_move": "O by 1.95 Å", "move_over_0.5_Å": "5 O and 2 Zn", "bonds_broken": "2 In–O and 4 Zn–O", "bonds_made": "4 In–O, 1 Ga–O and 3 Zn–O"}, "saddle": {"its_unstable_mode_moves_most": "O", "moving_O's_metals": "Ga at 1.75 Å (4 O), Zn at 1.82 Å (4 O)", "atoms_within_3.5_Å_of_the_moving_O_xyz": "O 0.00 0.00 0.00; Ga -0.82 -1.19 -0.99; Zn 1.32 1.25 -0.11; O 0.22 -0.01 2.78; O -2.45 -1.69 -0.34; O 0.20 -2.76 -1.28; Zn -3.04 -0.01 0.37; O -2.42 1.53 1.18; O 3.06 0.54 -0.49; In 1.87 -1.14 2.31; O -1.50 -0.98 -2.72; O 1.02 2.79 -1.33; In -1.29 1.50 2.89", "imaginary_wavenumber_cm⁻¹": 129}, "end": {"metals_about_the_emptied_site": "InGaZn"}, "end_over_the_start_eV": {"r²SCAN": 0.54, "HSE06": 0.53, "DD-PBE0": 0.52, "HISS": 0.51, "HSE06, relaxed": 0.53}, "barrier_eV": {"r²SCAN": 0.84, "HSE06": 0.79, "DD-PBE0": 0.77, "HISS": 0.71, "HSE06, relaxed": 0.78}, "barrier's_range_across_methods": {"eV": 0.13, "percent_of_their_mean": 17}, "zero-point_change_eV": 0.02, "rates": {"100 °C": {"prefactor_THz": 1.1, "log10_of_the_rate_per_second": {"r²SCAN": 0.7, "HSE06": 1.4, "DD-PBE0": 1.6, "HISS": 2.5, "HSE06, relaxed": 1.6}, "range_in_decades": 1.8}, "250 °C": {"prefactor_THz": 1.3, "log10_of_the_rate_per_second": {"r²SCAN": 4.0, "HSE06": 4.5, "DD-PBE0": 4.6, "HISS": 5.3, "HSE06, relaxed": 4.6}, "range_in_decades": 1.3}, "400 °C": {"prefactor_THz": 1.4, "log10_of_the_rate_per_second": {"r²SCAN": 5.9, "HSE06": 6.3, "DD-PBE0": 6.3, "HISS": 6.8, "HSE06, relaxed": 6.3}, "range_in_decades": 1.0}}}]}, {"charge": "0", "start": {"vacant_O_site_in_the_perfect_film": {"its_metals_(and_how_many_O_each_has)": "Ga at 1.83 Å (4 O), Ga at 1.95 Å (5 O), In at 2.16 Å (6 O)", "Bader_charge_e": -1.33, "electron's_potential_energy_over_the_mean_at_O_eV": 0.12}, "trapped_electrons": {"of_the_highest_filled_level": "Ga with 3 O has 19% (and gains 0.70 e), Ga with 3 O has 17% (and gains 0.55 e)", "closest_of_those_metals": "Ga–Ga at 2.43 Å, against 3.33 in the perfect film"}}, "search": "13 relaxations at neighbouring places, 16 NEBs and 19 saddles", "ionising": "It can give electrons to the conduction band. In r²SCAN the lowest such way found has its top 0.17 eV over the start. That is only an upper bound, and has no rate, since the band lies well over its true edge at this k-point.", "hops": "None with a converged saddle and its electrons trapped all the way was found within about 3.5 eV, which doesn't show that there is none."}], "note_on_the_runs": "A run of rough relaxations has up to four, with the time of all and the steps of the longest.", "run_times": ["rough r²SCAN relaxations of a search, in our DFT code, 11 runs (170 atoms): 58 to 488 s each on 8 vCPUs (AMD EPYC).", "rough r²SCAN bands, with their saddles and descents, in our DFT code, 50 runs (170 atoms): 123 to 2,114 s each on 8 vCPUs (AMD EPYC, Intel Xeon).", "r²SCAN saddle search and single point, in our DFT code, 4 runs (170 atoms): 258 to 357 s each on 8 vCPUs (AMD EPYC, Intel Xeon).", "single points in HSE06, DD-PBE0, HISS, with the search for lower states, in our DFT code, 4 runs (170 atoms): 39 to 55 s each on one H200.", "HSE06 saddle search and single point, in our DFT code, 3 runs (170 atoms): 36 to 45 s each on one H200.", "r²SCAN relaxation and single point, in our DFT code, 3 runs (170 atoms): 199 to 249 s each on 8 vCPUs (AMD EPYC, Intel Xeon).", "HSE06 relaxation and single point, in our DFT code, 3 runs (170 atoms): 24 to 28 s each on one H200.", "the whole cell's rough r²SCAN force constants, by finite differences, in our DFT code, 4 runs (170 atoms): 163 to 203 s each on one H200.", "single points in HSE06, DD-PBE0, HISS, with the search for lower states, in our DFT code, 2 runs (170 atoms): 50 to 53 s each on one H100."]}